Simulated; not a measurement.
{"series": "Covers on the 0.57 nm (110) film of CuAl2 (θ phase) with both faces ending in Al that, as cut, lies 1.35 Å above the next layer, of Al", "what_changes": "the element on its upper face, at 4.9 atoms per nm²", "about": "These values are gathered from the members' own records, and the series may have further members that aren't given here. A pair of members is compared in the methods that have both. The methods disagree on it if two put it in opposite orders, each by more than any stated margin, and it's otherwise too close to tell if one is within that margin. Signs are counted likewise. A percentage is null where the mean size is within the margin. Agreement between methods doesn't show that they're right.", "quantities": [{"quantity": "the change in the ballistic conductance along [001], in % of the bare film's", "methods_and_checks": ["Plane-wave DFT in VASP, for perfect, free-standing cuts through the crystal, relaxed in r²SCAN, and scaled to each other method's lattice. The cover has one atom in each repeat of the bare film, or 4.9 per nm². It's perfectly ordered, so it changes the bands but scatters nothing. Its atoms lie 4.8 Å apart, in rows that are 4.2 Å apart and run at 0° to [001] and 61° to [1-1-1]. Sizes are nominal. The ballistic conductance counts the open channels at 300 K, and isn't a resistivity. It hasn't been checked against measurements."], "members": [{"member": "Cl", "r²SCAN": -29.0, "PBEsol": -31.0, "RPBE": -27.0}, {"member": "F", "r²SCAN": -32.0, "PBEsol": -34.0, "RPBE": -31.0}, {"member": "H", "r²SCAN": -19.0, "PBEsol": -20.0, "RPBE": -15.0}, {"member": "N", "r²SCAN": -32.0, "PBEsol": -37.0, "RPBE": -34.0}, {"member": "O", "r²SCAN": -56.0, "PBEsol": -53.0, "RPBE": -51.0}], "agreement": {"margin": 3.0, "all methods": {"on_each_member's_sign": {"agree": 5, "disagree": 0}, "on_each_pair's_order": {"agree": 7, "disagree": 0, "too_close_to_tell": 3}}, "PBEsol against r²SCAN": {"on_each_member's_sign": {"agree": 5, "disagree": 0}, "on_each_pair's_order": {"agree": 7, "disagree": 0, "too_close_to_tell": 3}, "mean_difference": -1.4, "mean_absolute_difference_as_percent_of_the_mean_size": 7.7, "mean_absolute_difference_in_changes_between_members_as_percent_of_their_mean_size": 22.1}, "RPBE against r²SCAN": {"on_each_member's_sign": {"agree": 5, "disagree": 0}, "on_each_pair's_order": {"agree": 7, "disagree": 0, "too_close_to_tell": 3}, "mean_difference": 2.0, "mean_absolute_difference_as_percent_of_the_mean_size": 8.3, "mean_absolute_difference_in_changes_between_members_as_percent_of_their_mean_size": 22.1}}}, {"quantity": "the change in the ballistic conductance along [1-1-1], in % of the bare film's", "methods_and_checks": ["Plane-wave DFT in VASP, for perfect, free-standing cuts through the crystal, relaxed in r²SCAN, and scaled to each other method's lattice. The cover has one atom in each repeat of the bare film, or 4.9 per nm². It's perfectly ordered, so it changes the bands but scatters nothing. Its atoms lie 4.8 Å apart, in rows that are 4.2 Å apart and run at 0° to [001] and 61° to [1-1-1]. Sizes are nominal. The ballistic conductance counts the open channels at 300 K, and isn't a resistivity. It hasn't been checked against measurements."], "members": [{"member": "Cl", "r²SCAN": -19.0, "PBEsol": -23.0, "RPBE": -19.0}, {"member": "F", "r²SCAN": -36.0, "PBEsol": -37.0, "RPBE": -34.0}, {"member": "H", "r²SCAN": -13.0, "PBEsol": -18.0, "RPBE": -11.0}, {"member": "N", "r²SCAN": -18.0, "PBEsol": -24.0, "RPBE": -20.0}, {"member": "O", "r²SCAN": -63.0, "PBEsol": -61.0, "RPBE": -58.0}], "agreement": {"margin": 3.0, "all methods": {"on_each_member's_sign": {"agree": 5, "disagree": 0}, "on_each_pair's_order": {"agree": 9, "disagree": 0, "too_close_to_tell": 1}}, "PBEsol against r²SCAN": {"on_each_member's_sign": {"agree": 5, "disagree": 0}, "on_each_pair's_order": {"agree": 9, "disagree": 0, "too_close_to_tell": 1}, "mean_difference": -2.8, "mean_absolute_difference_as_percent_of_the_mean_size": 12.1, "mean_absolute_difference_in_changes_between_members_as_percent_of_their_mean_size": 16.9}, "RPBE against r²SCAN": {"on_each_member's_sign": {"agree": 5, "disagree": 0}, "on_each_pair's_order": {"agree": 9, "disagree": 0, "too_close_to_tell": 1}, "mean_difference": 1.4, "mean_absolute_difference_as_percent_of_the_mean_size": 7.4, "mean_absolute_difference_in_changes_between_members_as_percent_of_their_mean_size": 13.6}}}]}